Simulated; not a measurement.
{"formula": "Ti2PS10", "space_group": "P2_12_12", "property": "effective masses", "method": {"name": "r²SCAN+rVV10 without spin–orbit coupling or phonons, as the bare bands' conductivity masses, averaged over each edge's carriers at 300 K", "program": "The DFT code and BoltzTraP2 26.3.1"}, "notes": ["The layers lie in the ab plane.", "A carrier's mass is the harmonic mean over directions.", "The distance to the next band is the least at one k-point, among the states within 0.1 eV of the edge.", "Coordinates of k are in the reciprocal axes of the conventional cell."], "caution": "Some of these results are doubtful; see the notes after them.", "structure": {"cell": {"a": 13.092, "b": 13.19, "c": 7.198}, "sites": [["Ti", "4c", 0.0727, 0.2384, 0.4281], ["Ti", "4c", 0.201, 0.7521, 0.4262], ["P", "4c", 0.0593, 0.6595, 0.1102], ["S", "4c", 0.0603, 0.6212, 0.389], ["S", "4c", 0.0661, 0.8205, 0.6437], ["S", "4c", 0.0686, 0.8828, 0.3829], ["S", "4c", 0.072, 0.5323, 0.9334], ["S", "4c", 0.0688, 0.2605, 0.0719], ["S", "4c", 0.1456, 0.3515, 0.6677], ["S", "4c", 0.1708, 0.1114, 0.5986], ["S", "4c", 0.1925, 0.731, 0.0677], ["S", "4c", 0.1982, 0.3789, 0.405], ["S", "4c", 0.2265, 0.1361, 0.3365]], "relaxed_in": "r²SCAN+rVV10", "starting_structure": "a guess, made by putting other elements into another crystal's structure, and relaxing or resizing it with learned potentials"}, "values": {"electron_mass_mₑ": 1.7, "electron_masses_by_direction_mₑ": {"along a": 1.1, "along b": 1.3, "along c": 20}, "electron_mass_within_layers_mₑ": 1.2, "electron_density_of_states_mass_mₑ": 2.3, "effective_density_of_conduction_states_at_300_K_per_cm3": 8.5e+19, "conduction_bottom_at": "zone-boundary point k = (0, 0, 0.5)", "distance_to_the_next_conduction_band_eV": 0.08, "hole_mass_mₑ": 5.3, "hole_masses_by_direction_mₑ": {"along b": 3.5, "along c": 4.5, "along a": 17}, "hole_mass_within_layers_mₑ": 5.7, "hole_density_of_states_mass_mₑ": 6.5, "effective_density_of_valence_states_at_300_K_per_cm3": 4.2e+20, "valence_top_at": "zone-boundary point k = (0.5, 0, 0)", "distance_to_the_next_valence_band_eV": 0.0}, "ground_state": {"method": "r²SCAN+rVV10", "program": "dft", "energy_above_hull_meV_per_atom": 8, "magnetic_order": "none"}, "notes_on_the_results": {"notes": ["Two bands meet at the valence top, to within 5 meV.", "The gap of these bands, 0.93 eV, is well under HSE06's with spin–orbit coupling, 1.72, so their edges may be other states than the real ones, or have other shapes.", "The remaining notes are on the crystal's structure and ground state.", "At its size, the gap in r²SCAN+rVV10 is typically 20 to 40% too narrow, by our tests, and can be under half the real one."], "on_the_method": {"known_error": "We have no test on bands as narrow as its holes', whose masses depend strongly on the functional, and whose real carriers often hop as small polarons."}}, "run_times": {"this_property": ["r²SCAN+rVV10 single point with band energies, 7 runs (52 atoms, 24 k-points): from 26 s (bands at 2 k-points) to 6.4 min (bands at 320 k-points) on 16 vCPUs, summing to 20 min.", "BoltzTraP2, band interpolation and Boltzmann transport (52 atoms, 14 bands, 417 irreducible k-points): 7 s on 4 vCPUs (Intel Xeon).", "Together these used 5.3 vCPU-hours."]}}